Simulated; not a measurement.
{"series": "Pairs of an interstitial F with a defect on a site of Si in 4H-SiC, at the charge +1", "what_changes": "the partner", "about": "These values are gathered from the members' own records, and the series may have further members that aren't given here. A pair of members is compared in the methods that have both. The methods disagree on it if two put it in opposite orders, each by more than any stated margin, and it's otherwise too close to tell if one is within that margin. Signs are counted likewise. A percentage is null where the mean size is within the margin. Agreement between methods doesn't show that they're right.", "quantities": [{"quantity": "the relaxation volume with the Fermi level tied to the conduction band's edge, in Å³", "methods_and_checks": ["Plane-wave PAW DFT, from supercells' stresses, with each method on its own lattice. Against measurements, and as a share of their mean size, HSE06 missed the volumes of 12 dopants in Si, Ge, GaAs and diamond by 20% on average, the pressure shifts of 16 levels in Si, Ge, GaAs and InP by 19%, and the traceless dipoles of 6 defects in Si and diamond by 26%, with every clear sign right. Most of those levels' shifts are largely the band's own. No other host was checked, and so no oxide or nitride."], "members": [{"member": "Mg on a site of Si", "HSE06": 15.5, "DD-r²SCAN": 15.5, "r²SCAN": 15.8, "HSEsol": 15.1}, {"member": "Sc on a site of Si", "HSE06": 18.9, "DD-r²SCAN": 19.1, "r²SCAN": 19.3}, {"member": "Ti on a site of Si", "HSE06": 15.3, "DD-r²SCAN": 15.5, "r²SCAN": 15.7}], "agreement": {"margin": 0.7, "all methods": {"on_each_member's_sign": {"agree": 3, "disagree": 0}, "on_each_pair's_order": {"agree": 2, "disagree": 0, "too_close_to_tell": 1}}, "DD-r²SCAN against HSE06": {"on_each_member's_sign": {"agree": 3, "disagree": 0}, "on_each_pair's_order": {"agree": 2, "disagree": 0, "too_close_to_tell": 1}, "mean_difference": 0.133, "mean_absolute_difference_as_percent_of_the_mean_size": 0.8, "mean_absolute_difference_in_changes_between_members_as_percent_of_their_mean_size": 5.6}, "r²SCAN against HSE06": {"on_each_member's_sign": {"agree": 3, "disagree": 0}, "on_each_pair's_order": {"agree": 2, "disagree": 0, "too_close_to_tell": 1}, "mean_difference": 0.367, "mean_absolute_difference_as_percent_of_the_mean_size": 2.2, "mean_absolute_difference_in_changes_between_members_as_percent_of_their_mean_size": 2.8}}}]}